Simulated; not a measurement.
{"property": "ideal shear strength", "host": "TaN", "host_structure": "ε-phase", "load": "shear on (0 1 -1 0) along [2 -1 -1 0]", "series": ["Ideal strengths of ε-phase TaN", "The ideal strength of ε-phase crystals in shear on (0 1 -1 0) along [2 -1 -1 0]"], "definition": "The crystal's (0 1 -1 0) planes, whose normal is z, are sheared evenly towards [2 -1 -1 0], which is x, with its atoms and the other five stresses relaxed. The ideal strength is the first peak of the true stress against the engineering strain, along a path that keeps the cell's periodicity and the symmetry that the load leaves. It is an upper bound for a crystal with no defects, and real ones usually fail far below it.", "method": "r²SCAN, PBEsol and RPBE each relaxed the crystal and followed its own path, in VASP 6.6.1 (a patched build), in a cell of 6 atoms with 1,944 k-points and Methfessel–Paxton smearing of 0.2 eV. All values are from plane waves to 600 eV and the PAW datasets Ta_sv_GW and N_GW_new. Stresses were corrected for the basis's Pulay stress. An optimiser of ours relaxed whatever the load's symmetry leaves free, until what was left should change the stress by about 1% or 0.02 GPa, though a point, even the peak, can be some 6% high where the crystal is about to give way. The highest point was then nudged, within that symmetry, and relaxed again more tightly. A fall of under 2% or 0.12 GPa isn't counted as a peak. The peak is the highest calculated point, so its strain can be off by half a step, and its stress can be about 2% low. The runs had no spin, and at the highest stress a start from parallel moments found no lower state. r²SCAN's path was tested near its highest stress, and further back if it was unstable there. The test took the phonons by finite displacements (Phonopy), at the 2 wavevectors of a supercell of 12 atoms with 288 k-points, and long waves in every direction from the elastic constants under that stress. It misses instabilities at other wavevectors, and any that has healed by that strain. Wavevectors are in the conventional cell's reciprocal vectors. There is no spin–orbit coupling, zero-point motion or temperature.", "known_errors": "On the cases calculated so far, the main method missed its check against published measurements, most of them taken from abstracts or at second hand: a crystal's lowest limit in shear differed from the stress at an indenter's first pop-in by 38% (1.9 GPa) at the median of 22 crystals, and was the higher in 12, and the order was right in 83% of the pairs whose measurements differ by over 30%. In a sample of cases, a finer k-mesh with less smearing moved most peaks by under 1%, but several metals' by up to 7%. Where a curve pauses, the mesh can also decide whether that pause counts as the first peak, and so change the value severalfold. Single points in a second code, our DFT code, on the same structures gave most peak stresses within 2%, and all over 1 GPa within 6%. A metal's first slope is less certain than its peak. ", "peak_stress_GPa": {"r2SCAN": 36.2, "PBEsol": 33.2, "RPBE": 31.5}, "agreement": "The methods span 4.7 GPa, or 14% of their mean size.", "strain_at_the_peak_percent": {"r2SCAN": 25.6, "PBEsol": 24.5, "RPBE": 25.4}, "how_the_path_ends": {"r2SCAN, PBEsol and RPBE": "The stress passes through a smooth peak."}, "earlier_instability": "In r²SCAN no tested phonon or long wave is clearly unstable at a strain of 24.5%, where the stress is 99% of its highest.", "peak_stress_over_modulus_under_this_load_r2SCAN": 0.21, "unstrained_crystal": {"space_group": "P-62m (189)", "conventional_cell_to_which_the_indices_refer": {"r2SCAN": {"a_ang": 5.201, "c_ang": 2.909, "gamma": 120.0}, "PBEsol": {"a_ang": 5.182, "c_ang": 2.896, "gamma": 120.0}, "RPBE": {"a_ang": 5.252, "c_ang": 2.936, "gamma": 120.0}}, "modulus_under_this_load_from_the_elastic_constants_r2SCAN_GPa": 173, "the_same_from_a_parabola_through_the_path's_first_three_points_r2SCAN_GPa": 173, "structure_r2SCAN": {"cell_ang": [[5.201, 0.0, 0.0], [-2.6, 0.0, 4.504], [0.0, -2.909, 0.0]], "atoms_ang": ["Ta 0.000 0.000 0.000", "Ta 0.000 -1.455 3.003", "Ta 2.600 -1.455 1.501", "N 2.041 0.000 0.000", "N -1.020 0.000 1.768", "N 1.580 0.000 2.737"]}}, "path_r2SCAN": {"columns": ["strain_percent", "stress_GPa", "energy_meV_per_atom", "volume_change_percent", "strain_along_z_percent", "the_Ta–N_bond_that_stretches_most_ang"], "rows": ["0.0 | 0.0 | 0.0 | 0.0 | 0.0 | 2.041", "1.4 | 2.41 | 1.2 | 0.0 | 0.0 | 2.047", "3.5 | 6.01 | 7.5 | 0.0 | 0.0 | 2.056", "7.0 | 11.9 | 29.7 | 0.1 | 0.0 | 2.073", "10.5 | 17.6 | 66.4 | 0.2 | 0.1 | 2.092", "14.0 | 22.8 | 116.5 | 0.3 | 0.2 | 2.115", "17.5 | 27.7 | 179.1 | 0.5 | 0.2 | 2.139", "21.0 | 32.1 | 253.1 | 0.8 | 0.2 | 2.165", "24.5 | 35.8 | 336.3 | 1.1 | 0.0 | 2.192", "25.6 | 36.2 | 363.5 | 1.2 | -0.2 | 2.189", "28.0 | 35.0 | 420.2 | 1.2 | -1.0 | 2.169"]}, "tests_of_stability_r2SCAN": {"columns": ["strain_percent", "lowest_phonon", "stiffness_of_the_softest_long_wave_GPa"], "rows": ["24.5 | 2.58 THz at q = (0, 0, 0.5) | 18.9"]}, "path_PBEsol_strain_percent_and_stress_GPa": "0.0 0.0; 1.4 2.33; 3.5 5.81; 7.0 11.5; 10.5 16.9; 14.0 21.9; 17.5 26.6; 21.0 30.7; 24.5 33.2; 26.2 33.1; 28.0 29.3", "path_RPBE_strain_percent_and_stress_GPa": "0.0 0.0; 1.4 2.17; 3.5 5.41; 7.0 10.7; 10.5 15.7; 14.0 20.4; 17.5 24.8; 21.0 28.6; 24.5 31.2; 25.4 31.5; 26.2 31.3; 27.1 30.1; 28.0 27.6", "at_the_highest_stress_r2SCAN": {"space_group": "Pm (6)", "stresses_xx_yy_zz_yz_xz_xy_GPa_tension_positive": [-0.02, 0.03, 0.02, 0.0, 36.2, 0.0], "bonds_in_the_cell_with_their_lengths_unstrained_and_here_ang": ["1 Ta–N: 2.04 to 2.19", "2 Ta–N: 2.16 to 2.28", "4 Ta–N: 2.16 to 2.25", "1 Ta–N: 2.04 to 2.04", "4 Ta–N: 2.16 to 2.15", "1 Ta–N: 2.04 to 2.01", "2 Ta–N: 2.16 to 2.09"], "structure": {"cell_ang": [[5.252, 0.0, 0.0], [-1.472, 0.0, 4.494], [0.0, -2.922, 0.0]], "atoms_ang": ["Ta -0.031 0.000 -0.105", "Ta 0.741 -1.461 2.992", "Ta 3.061 -1.461 1.454", "N 2.005 0.000 0.059", "N -0.519 0.000 1.842", "N 2.303 0.000 2.745"]}}, "run_times": ["r²SCAN relaxation of the crystal, in VASP (6 atoms): 400 s on 32 vCPUs (Intel Xeon).", "r²SCAN relaxations along the path, in VASP, 2 runs (6 atoms): 1,118 to 1,263 s each on 32 vCPUs (AMD EPYC).", "r²SCAN single point at the peak, and a trial of moments, in VASP (6 atoms): 427 s on 32 vCPUs (AMD EPYC).", "r²SCAN phonons and stiffness of the unstrained crystal, in VASP (36 atoms): 3,948 s on 32 vCPUs (Intel Xeon).", "r²SCAN phonons and stiffness of the strained crystal, in VASP (12 atoms): 4,173 s on 32 vCPUs (Intel Xeon).", "PBEsol relaxation of the crystal, in VASP (6 atoms): 101 s on 32 vCPUs (AMD EPYC).", "PBEsol relaxations along the path, in VASP, 2 runs (6 atoms): 420 to 1,343 s each on 32 vCPUs (AMD EPYC).", "RPBE relaxation of the crystal, in VASP (6 atoms): 130 s on 32 vCPUs (AMD EPYC).", "RPBE relaxations along the path, in VASP, 2 runs (6 atoms): 905 to 1,416 s each on 32 vCPUs (Intel Xeon)."]}